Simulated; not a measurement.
{"formula": "AgIrCl6", "space_group": "C2", "property": "a calculation that gave no result", "of": {"calculation": "a fit to the energies of spin orders", "settings": {"transition": "Néel"}}, "method": {"name": "a fit to the energies of spin orders, for the crystal as relaxed in r²SCAN+rVV10", "program": "The DFT code for the ground state"}, "notes": ["The remaining notes are on the crystal's structure and ground state.", "Without a U, the gap in r²SCAN+rVV10 of a compound with moments on an open d shell can be several times too narrow.", "With spin–orbit coupling a gap in r²SCAN+rVV10 is usually too narrow, so it needn't be nearer the real one than the gap without.", "The magnetic orders were compared without spin–orbit coupling, which is strong on Ir, and can change which is lowest.", "r²SCAN+rVV10 can choose the wrong magnetic order, or give one to a crystal that really has none."], "caution": "Some of these results are doubtful; see the notes after them.", "structure": {"cell": {"a": 6.274, "b": 10.861, "c": 5.925, "beta": 110.98}, "sites": [["Ag", "2a", 0, 0, 0], ["Ir", "2a", 0, 0.3326, 0], ["Cl", "4c", 0.2328, 0.1819, 0.2438], ["Cl", "4c", 0.2253, 0.3308, 0.7645], ["Cl", "4c", 0.229, 0.4848, 0.2421]], "relaxed_in": "r²SCAN+rVV10", "starting_structure": "a guess, made by putting other elements into another crystal's structure, and relaxing or resizing it with learned potentials"}, "ground_state": {"method": "r²SCAN+rVV10", "program": "dft", "energy_above_hull_meV_per_atom": 0, "magnetic_order": "antiferromagnetic"}, "notes_on_the_results": {"notes": ["Those differ slightly, which adds to the error of any difference between the runs, and can by itself fail a check.", "The calculation in r²SCAN+rVV10 gave no ordering temperature. The couplings were to be fitted to the energies of collinear orders. 16 runs were made, in cells of up to 32 atoms, of which 9 are left out, for moments that changed their sizes or directions. The k-meshes have 36 to 125 points. That leaves too few to fix the couplings, so there are no values. Spins that turn over or change size with their order don't follow a Heisenberg model."]}, "run_times": {"this_calculation": ["r²SCAN+rVV10 single point, 19 runs (spin-polarised): from 7 s (16 atoms, 54 k-points) to 63 s (32 atoms, 36 k-points) on 16 vCPUs, summing to 6.5 min.", "r²SCAN+rVV10 single point, 2 runs (8 atoms, 5×5×5 k-mesh, spin-polarised): 25 to 51 s each on 4 vCPUs (Intel Xeon).", "r²SCAN+rVV10 single point (16 atoms, 60 k-points, spin-polarised): 41 s on 16 vCPUs (Intel Xeon).", "Together these used 2.0 vCPU-hours."]}}